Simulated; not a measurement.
{"formula": "Ti3SbTe3", "space_group": "P6_3/m", "property": "orbital make-up of the electronic states", "method": {"name": "r²SCAN+rVV10, with Löwdin's projections of the states", "program": "our DFT code", "known_error": "In our tests on 61 crystals, our DFT code and VASP agreed within 0.05 eV on a centre and 1 point on a share nine times in ten, but another choice of orbitals often changes a share by 10 to 60% of itself, and typically moves a centre by 0.1 eV, or by 0.3 for an early metal's d and 0.7 for a metal's p."}, "notes": ["Our DFT code projects the states on free atoms' orbitals, made orthogonal by Löwdin's method, and our own script averages over energy, so counts and shares are approximate.", "A shell's centre is the mean energy of the middle 80% of its filled states, over all its element's atoms, and its marks are the means around their 10% and 90% points. Its count includes its share of the bonds, so a formally empty shell has one too.", "Energies are from the Fermi level, and states are counted down to −17 eV. A shell may have gaps between its marks, so its centre is a mean and needn't be a level. Weight in a distant band can pull a mark far out, and the centre too.", "Densities of states are of both spins, and are converged to about 5%, except beside narrow peaks and in dips. Those at the Fermi level are averaged over about 0.1 eV, so beside a steep edge they take in its tail.", "The rest of the states lies in shells that aren't named, such as most elements' outer s, or in no orbital, as between the atoms. Most metals' empty p shells aren't projected on, so their neighbours' counts and shares take in part of that weight.", "These states are calculated without spin–orbit coupling, which would split Sb 5p and Te 5p.", "The remaining notes are on the crystal's structure and ground state.", "r²SCAN+rVV10 can give a metal moments that are too large, or that the real one lacks, and can choose the wrong order."], "caution": "The crystal's structure or ground state is in some doubt; see the notes after the results.", "values": {"filled_shells": {"Ti 3d": {"electrons_per_atom": 2.9, "centre_eV": -1.88, "lower_mark_eV": -5.2, "upper_mark_eV": -0.3}, "Sb 5s": {"electrons_per_atom": 1.6, "centre_eV": -9.73, "lower_mark_eV": -10.4, "upper_mark_eV": -7.2}, "Sb 5p": {"electrons_per_atom": 3.8, "centre_eV": -2.99, "lower_mark_eV": -5.2, "upper_mark_eV": -1.1}, "Te 5s": {"electrons_per_atom": 1.8, "centre_eV": -11.57, "lower_mark_eV": -12.2, "upper_mark_eV": -9.2}, "Te 5p": {"electrons_per_atom": 4.4, "centre_eV": -3.16, "lower_mark_eV": -4.9, "upper_mark_eV": -1.6}}, "states_at_the_fermi_level_per_eV_per_atom": 0.39, "mean_states_per_eV_per_atom_in_ranges_from_the_fermi_level": {"−1.5 to 0 eV": 0.54, "−0.3 to 0 eV": 0.58, "0 to 0.3 eV": 0.36, "0 to 1.5 eV": 0.91}, "shares_at_the_fermi_level_percent": {"Ti 3d": 86, "Te 5p": 8, "Sb 5p": 2, "the rest": 3}, "states_at_the_fermi_level_per_eV_per_atom_of_its_element": {"Ti 3d": 0.79, "Sb 5s": 0.002, "Sb 5p": 0.068, "Te 5s": 0.004, "Te 5p": 0.071}}, "structure": {"cell": {"a": 10.565, "c": 3.856}, "sites": [["Ti", "6h", 0.492, 0.1279, 0.25], ["Sb", "2c", "1/3", "2/3", 0.25], ["Te", "6h", 0.3454, 0.2951, 0.25]], "relaxed_in": "r²SCAN+rVV10", "starting_structure": "a guess, made by putting other elements into another crystal's structure, and relaxing or resizing it with learned potentials"}, "ground_state": {"method": "r²SCAN+rVV10", "program": "our DFT code", "energy_above_hull_meV_per_atom": 6, "magnetic_order": "ferrimagnetic", "kind_of_order_is_decided_in_this_method": false}, "notes_on_the_results": {"notes": ["Within 1.5 eV of the Fermi level the density of states, per eV and atom and averaged over about 0.1 eV, is highest (1.60) at +1.30 eV. Within 1.5 eV of the Fermi level it is lowest (0.29) at +0.10 eV.", "The remaining notes are on the crystal's structure and ground state.", "The magnetic order is undecided, since the lowest states are too close to rank with confidence.", "In its magnetic order, a distortion strains the crystal by up to 0.2% and shifts atoms by up to 0.02 Å, which is averaged out in the structure that is given."]}, "run_times": {"this_property": ["Our DFT code, r²SCAN+rVV10 single point with density of states (14 atoms, 144 k-points, 952-point k-mesh for the density of states, spin-polarised): 2.5 min on 16 vCPUs (AMD EPYC)."]}}